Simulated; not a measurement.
{"series": "Paramagnetic defects on a site of O in monoclinic HfO₂, at the charge -1", "what_changes": "what is there (a small v is a vacancy)", "about": "These values are gathered from the members' own records, and the series may have further members that aren't given here. A pair of members is compared in the methods that have both. The methods disagree on it if two put it in opposite orders, each by more than any stated margin, and it's otherwise too close to tell if one is within that margin. Signs are counted likewise. A percentage is null where the mean size is within the margin. Agreement between methods doesn't show that they're right.", "quantities": [{"quantity": "the principal hyperfine coupling of ¹⁷⁷Hf, for the shell and along the axis where it's largest in HSE06, in MHz", "methods_and_checks": ["These are calculated by DFT in VASP, in HSE06, a dielectric-dependent PBE0, r²SCAN and PBEsol, all at HSE06's static structure, with no spin–orbit coupling. Even in the hybrids, a small isotropic part can be off by tens of per cent or more for that reason, as each record's tests on radicals show. Each cell has one k-point. For the same spin density a coupling goes as 1/S. Against measured couplings, HSE06's median error in size was 7% for nuclei other than transition-metal guests' own, which passed our check, and 39% for those, which missed it: d³ and d⁵ ions were too small, and the d⁷ and d⁸ ions of Co, Ni and Cu too large."], "members": [{"member": "C_O, S = 1/2", "note": "on site 1 of O's 2 kinds (4 Hf at a mean 2.20 Å in the crystal); never the lowest charge", "HSE06": 174.0, "DD-PBE0": 172.0, "r²SCAN": 165.0, "PBEsol": 142.0}, {"member": "S_O, S = 1/2", "note": "on site 2 of O's 2 kinds (3 Hf at a mean 2.08 Å in the crystal)", "HSE06": -39.0, "DD-PBE0": -36.1, "r²SCAN": -35.5}, {"member": "Se_O, S = 1/2", "note": "on site 2 of O's 2 kinds (3 Hf at a mean 2.08 Å in the crystal)", "HSE06": -39.8, "DD-PBE0": -36.9, "r²SCAN": -35.9}, {"member": "Te_O, S = 1/2", "note": "on site 2 of O's 2 kinds (3 Hf at a mean 2.08 Å in the crystal)", "HSE06": -41.5, "DD-PBE0": -38.5, "r²SCAN": -36.1}, {"member": "v_O, S = 1/2", "note": "on site 1 of O's 2 kinds (4 Hf at a mean 2.20 Å in the crystal)", "HSE06": 58.1, "DD-PBE0": 56.8, "r²SCAN": 61.2}]}, {"quantity": "the principal hyperfine coupling of ¹⁷O, for the shell and along the axis where it's largest in HSE06, in MHz", "methods_and_checks": ["These are calculated by DFT in VASP, in HSE06, a dielectric-dependent PBE0, r²SCAN and PBEsol, all at HSE06's static structure, with no spin–orbit coupling. Even in the hybrids, a small isotropic part can be off by tens of per cent or more for that reason, as each record's tests on radicals show. Each cell has one k-point. For the same spin density a coupling goes as 1/S. Against measured couplings, HSE06's median error in size was 7% for nuclei other than transition-metal guests' own, which passed our check, and 39% for those, which missed it: d³ and d⁵ ions were too small, and the d⁷ and d⁸ ions of Co, Ni and Cu too large."], "members": [{"member": "C_O, S = 1/2", "note": "on site 1 of O's 2 kinds (4 Hf at a mean 2.20 Å in the crystal); never the lowest charge", "HSE06": -28.7, "DD-PBE0": -28.6, "r²SCAN": -32.1, "PBEsol": -28.7}, {"member": "S_O, S = 1/2", "note": "on site 2 of O's 2 kinds (3 Hf at a mean 2.08 Å in the crystal)", "HSE06": -11.7, "DD-PBE0": -11.7, "r²SCAN": -15.6, "PBEsol": -8.77}, {"member": "Se_O, S = 1/2", "note": "on site 2 of O's 2 kinds (3 Hf at a mean 2.08 Å in the crystal)", "HSE06": -11.7, "DD-PBE0": -11.8, "r²SCAN": -15.7, "PBEsol": -8.93}, {"member": "Te_O, S = 1/2", "note": "on site 2 of O's 2 kinds (3 Hf at a mean 2.08 Å in the crystal)", "HSE06": -12.2, "DD-PBE0": -12.2, "r²SCAN": -16.3, "PBEsol": -9.47}, {"member": "v_O, S = 1/2", "note": "on site 1 of O's 2 kinds (4 Hf at a mean 2.20 Å in the crystal)", "HSE06": -12.4, "DD-PBE0": -12.3, "r²SCAN": -15.8, "PBEsol": -9.62}], "agreement": {"margin": 1.0, "all methods": {"on_each_member's_sign": {"agree": 5, "disagree": 0}, "on_each_pair's_order": {"agree": 4, "disagree": 0, "too_close_to_tell": 6}}, "DD-PBE0 against HSE06": {"on_each_member's_sign": {"agree": 5, "disagree": 0}, "on_each_pair's_order": {"agree": 4, "disagree": 0, "too_close_to_tell": 6}, "mean_difference": 0.02, "mean_absolute_difference_as_percent_of_the_mean_size": 0.4, "mean_absolute_difference_in_changes_between_members_as_percent_of_their_mean_size": 1.4}, "r²SCAN against HSE06": {"on_each_member's_sign": {"agree": 5, "disagree": 0}, "on_each_pair's_order": {"agree": 4, "disagree": 0, "too_close_to_tell": 6}, "mean_difference": -3.76, "mean_absolute_difference_as_percent_of_the_mean_size": 24.5, "mean_absolute_difference_in_changes_between_members_as_percent_of_their_mean_size": 5.8}, "PBEsol against HSE06": {"on_each_member's_sign": {"agree": 5, "disagree": 0}, "on_each_pair's_order": {"agree": 4, "disagree": 0, "too_close_to_tell": 6}, "mean_difference": 2.24, "mean_absolute_difference_as_percent_of_the_mean_size": 14.6, "mean_absolute_difference_in_changes_between_members_as_percent_of_their_mean_size": 17.0}}}]}